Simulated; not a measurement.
{"formula": "Ir3Ga4", "space_group": "R-3m", "property": "orbital make-up of the electronic states", "method": {"name": "r²SCAN, with Löwdin's projections of the states", "program": "our DFT code", "known_error": "In our tests on 61 crystals, our DFT code and VASP agreed within 0.05 eV on a centre and 1 point on a share nine times in ten, but another choice of orbitals often changes a share by 10 to 60% of itself, and typically moves a centre by 0.1 eV, or by 0.3 for an early metal's d and 0.7 for a metal's p."}, "notes": ["Our DFT code projects the states on free atoms' orbitals, made orthogonal by Löwdin's method, and our own script averages over energy, so counts and shares are approximate.", "A shell's centre is the mean energy of the middle 80% of its filled states, over all its element's atoms, and its marks are the means around their 10% and 90% points. Its count includes its share of the bonds, so a formally empty shell has one too.", "Energies are from the Fermi level, and states are counted down to −12 eV, or −17 for Ga 4s and Ga 4p. A shell may have gaps between its marks, so its centre is a mean and needn't be a level. Weight in a distant band can pull a mark far out, and the centre too.", "Densities of states are of both spins, and are converged to about 5%, except beside narrow peaks and in dips. Those at the Fermi level are averaged over about 0.1 eV, so beside a steep edge they take in its tail.", "The rest of the states lies in shells that aren't named, such as most elements' outer s, or in no orbital, as between the atoms. Most metals' empty p shells aren't projected on, so their neighbours' counts and shares take in part of that weight.", "These states are calculated without spin–orbit coupling, which would split Ir 5d."], "values": {"filled_shells": {"Ir 5d": {"electrons_per_atom": 8.1, "centre_eV": -2.93, "lower_mark_eV": -5.8, "upper_mark_eV": -0.9}, "Ga 4s": {"electrons_per_atom": 1.0, "centre_eV": -7.59, "lower_mark_eV": -10.3, "upper_mark_eV": -3.9}, "Ga 4p": {"electrons_per_atom": 2.1, "centre_eV": -4.45, "lower_mark_eV": -8.9, "upper_mark_eV": -1.0}}, "states_at_the_fermi_level_per_eV_per_atom": 0.44, "mean_states_per_eV_per_atom_in_ranges_from_the_fermi_level": {"−1.5 to 0 eV": 0.65, "−0.3 to 0 eV": 0.48, "0 to 0.3 eV": 0.34, "0 to 1.5 eV": 0.23}, "shares_at_the_fermi_level_percent": {"Ir 5d": 57, "Ga 4p": 30, "Ga 4s": 5, "the rest": 9}, "states_at_the_fermi_level_per_eV_per_atom_of_its_element": {"Ir 5d": 0.59, "Ga 4s": 0.035, "Ga 4p": 0.23}}, "structure": {"cell": {"a": 4.238, "c": 20.368}, "sites": [["Ir", "3a", 0, 0, 0], ["Ir", "6c", 0, 0, 0.2533], ["Ga", "6c", 0, 0, 0.1304], ["Ga", "6c", 0, 0, 0.3843]], "relaxed_in": "r²SCAN", "starting_structure": "a guess, made by putting other elements into a known structure and scaling its cell"}, "ground_state": {"method": "r²SCAN", "program": "our DFT code", "energy_above_hull_meV_per_atom": 42, "magnetic_order": "none"}, "notes_on_the_results": {"notes": ["Within 1.5 eV of the Fermi level the density of states, per eV and atom and averaged over about 0.1 eV, is highest (1.04) at −1.30 eV. Within 1.5 eV of the Fermi level it is lowest (0.13) at +1.25 eV."]}, "run_times": {"this_property": ["Our DFT code, r²SCAN single point with density of states (7 atoms, 10×10×10 k-mesh, 18×18×18 k-mesh for the density of states): 26 s on 16 vCPUs (AMD EPYC)."]}}